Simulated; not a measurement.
{"property": "nucleation of a metal on a surface: a small cluster, flat against heaped", "metal": "Ru", "atoms": 3, "substrate": "monolayer 1T-PtSe₂", "series": ["Ru clusters on monolayer 1T-PtSe₂, by the number of atoms", "Clusters of 3 atoms on monolayer 1T-PtSe₂, by the metal", "Clusters of 3 Ru atoms, by the substrate"], "slab": "It's one free-standing layer. Its cell has 48 atoms.", "method": "Plane-wave PAW DFT, with a dipole correction, a 2×2 k-mesh and 0.03 eV of Gaussian smearing, from which the energies are extrapolated to none. r²SCAN+rVV10 (cutoff 570 eV) chose the structures. PBEsol (420 eV) and rev-vdW-DF2 (420 eV) relaxed those again wherever they give a value, with no wider search. Each of these has its own lattice constant. In the DFT code each final energy had a search for lower electronic states with collinear spins, which doesn't try every magnetic order. There is no spin–orbit, zero-point or thermal term, and no vibrations were calculated. The free atom is in each method's lowest state, which needn't be the real atom's.", "search": "The learned potentials PET-MAD-S v1.6.0 and PET-OMat-S v1.0.0 (with D3) and a third one relaxed 370 random, grown and altered starts, and any that split or came within 4.3 Å of its periodic image was dropped. r²SCAN+rVV10 at 450 eV on a 1×1 k-mesh shifted off Γ began to relax 22 of their low structures, and went on with 9, of which 4 had the full settings. A potential also chose some of the relaxations' steps, but every structure here ends on DFT's own forces (at most 0.06 eV/Å, or 0.08 in the other relaxed methods). The reacted cluster was relaxed from a structure that another search had found.", "definitions": "A cluster is heaped if an atom sits on top of others, or stands over 1.2 Å above one and clearly further from the slab, so an upright one counts. Any other is called flat, and can be tilted, puckered or even three-dimensional. Either may be a saddle. One under which a bond of the slab has parted counts apart, as reacted. Reactions, alloying and defects weren't searched for. But for their difference, the energies are of the lower of flat and heaped, and a positive binding is a gain.", "known_errors": "This method missed our own marks against measurements. In r²SCAN+rVV10, dimers' binding on metals had a median error of 47% (0.09 eV; always guessing the measured median gives 34%), too strong in 6 of 14, with the right sign in 10 of 11 changes over 0.1 eV. Lone atoms' binding, nearly all on metals, had a median error of 26% (0.53 eV; always guessing the measured median gives 15%), too strong in 21 of 26, with the right sign in 48 of 62 changes over 0.1 eV. Whether the flat cluster of six is the lower gave the observed wetting in 50 of 59 pairs, and wrongly said 'wets' in 9 and 'does not wet' in 0, while guessing that metals alone are wetted gets 50. No nitride, silica or passivated face was among these. A search of twice the effort from another seed, on 25 random pairs of this sort, ended over 0.1 eV lower for 8 of 129 structures and as much higher for 1 (by at most 1.2 eV, or 11% of that one's binding against free atoms). It found 6 forms that the first hadn't, and missed 3. With a denser mesh (and a metal one layer thicker) or a wider sheet, the binding per atom of 12 clusters of four against free atoms moved by at most 0.09 eV (2%). Heaped less flat moved by at most 0.11 eV (10% of its mean size), but for one case whose new search missed the lowest heap, by 2.0 eV.", "doubts": ["Some of these results are doubtful; see the notes after them."], "note": "Its flat form's atoms differ in height by 0.9 Å, so that form isn't a level layer.", "energies_eV": {"heaped less flat, for the whole cluster (positive if flat is lower)": {"r²SCAN+rVV10": 0.17, "PBEsol": 0.1}, "binding per atom, against lone adatoms": {"r²SCAN+rVV10": 0.53, "PBEsol": 0.58}, "binding of the last atom, against a lone adatom": {"r²SCAN+rVV10": 1.46}, "energy per atom over the bulk metal": {"r²SCAN+rVV10": 3.12, "PBEsol": 3.22}, "binding per atom, against free atoms": {"r²SCAN+rVV10": 3.55, "PBEsol": 4.55}}, "agreement_on_the_sign": {"heaped less flat, for the whole cluster (positive if flat is lower)": "all 2 methods agree", "binding per atom, against lone adatoms": "all 2 methods agree"}, "changes_of_form": ["In rev-vdW-DF2 the flat cluster reacted with the surface."], "reacted_over_the_lowest_intact_in_r²SCAN+rVV10_eV": -3.49, "structures_in_r²SCAN+rVV10": {"surface_cell_ang": [[14.74, 0.0], [7.37, 12.76]], "flat": {"shape": "planar", "raised_atoms": 0, "distances_between_neighbours_ang": [2.32, 2.37], "each_atom's_nearest_in_the_slab_ang": ["Se 2.68, Se 2.96, Se 2.99", "Se 2.37, Se 2.50, Se 2.51", "Se 2.30, Se 2.51, Se 2.58, Pt 2.65"], "heights_over_the_clean_slab's_highest_atom_but_H_ang": [1.97, 1.47, 1.1], "largest_move_of_a_slab_atom_but_H_ang": 0.57, "bader_charge_e": 0.72, "atoms'_Hirshfeld_moments_muB": [2.2, 1.4, 0.8], "moment_of_the_cell_muB": 4.0, "highest_filled_and_lowest_empty_level_on_the_mesh_from_the_vacuum_eV": [-4.59, -4.44], "binding_within_the_cluster_lifted_off_and_frozen_eV": 5.41, "binding_of_that_frozen_cluster_to_the_slab_eV": 5.25, "distance_to_its_periodic_image_ang": 11.2, "atoms_from_its_middle_ang": ["Ru 0.72 0.52 0.46", "Ru 0.57 -1.79 -0.05", "Ru -1.30 1.27 -0.41"], "nearest_slab_atoms_ang": ["Se -1.39 -0.94 -1.07", "Se 2.29 -0.59 -1.41", "Se 0.52 -3.85 -1.47", "Se 0.45 2.67 -1.55", "Se -3.17 2.63 -1.53", "Pt -1.35 1.73 -3.02", "Pt 0.45 -1.64 -2.85"]}, "heaped": {"shape": "planar", "raised_atoms": 1, "distances_between_neighbours_ang": [2.35, 2.35, 2.73], "each_atom's_nearest_in_the_slab_ang": ["Se 2.31, Se 2.43", "Se 3.45", "Se 2.31, Se 2.43"], "heights_over_the_clean_slab's_highest_atom_but_H_ang": [1.2, 3.09, 1.2], "largest_move_of_a_slab_atom_but_H_ang": 0.25, "bader_charge_e": 0.51, "atoms'_Hirshfeld_moments_muB": [0.4, 2.5, 0.4], "moment_of_the_cell_muB": 4.0, "highest_filled_and_lowest_empty_level_on_the_mesh_from_the_vacuum_eV": [-4.53, -4.3], "binding_within_the_cluster_lifted_off_and_frozen_eV": 6.23, "binding_of_that_frozen_cluster_to_the_slab_eV": 4.26, "distance_to_its_periodic_image_ang": 12.0, "atoms_from_its_middle_ang": ["Ru 0.76 -1.13 -0.63", "Ru -0.16 -0.09 1.26", "Ru -0.60 1.23 -0.63"], "nearest_slab_atoms_ang": ["Se -0.95 -0.55 -2.07", "Se 2.76 -0.52 -1.86", "Se 0.93 2.65 -1.86", "Se -2.58 2.59 -1.80", "Se 0.95 -3.53 -1.80", "Pt 0.98 -1.58 -3.40", "Pt -0.88 1.64 -3.40"]}, "reacted": {"shape": "planar", "distances_between_neighbours_ang": [2.62, 2.69, 2.69], "each_atom's_nearest_in_the_slab_ang": ["Se 2.37, Se 2.38, Se 2.38", "Se 2.35, Se 2.41, Se 2.58, Pt 2.64, Pt 2.69", "Se 2.34, Se 2.41, Se 2.61, Pt 2.64, Pt 2.68"], "heights_over_the_clean_slab's_highest_atom_but_H_ang": [-0.17, -0.22, -0.22], "slab_bonds_parted": {"Pt–Se": 5}, "largest_move_of_a_slab_atom_but_H_ang": 1.65, "bader_charge_e": 1.14, "atoms'_Hirshfeld_moments_muB": [0.0, -0.4, -0.5], "moment_of_the_cell_muB": -1.9, "highest_filled_and_lowest_empty_level_on_the_mesh_from_the_vacuum_eV": [-5.0, -4.94], "distance_to_its_periodic_image_ang": 12.0, "atoms_from_its_middle_ang": ["Ru 0.00 1.57 0.03", "Ru 1.31 -0.78 -0.02", "Ru -1.31 -0.79 -0.01"], "nearest_slab_atoms_ang": ["Se 0.00 -1.51 1.79", "Se 2.27 1.32 0.66", "Se -2.28 1.31 0.66", "Se 0.00 2.17 -2.27", "Se 3.59 -1.96 0.26", "Se -3.62 -1.97 0.24", "Pt 0.00 -0.32 -2.26", "Pt -1.96 -3.02 -1.35", "Pt 1.95 -3.02 -1.35", "Se -0.01 4.32 0.33", "Pt 1.89 3.35 -1.04", "Pt -1.90 3.35 -1.04", "Pt 3.77 0.17 -1.09", "Pt -3.78 0.16 -1.09", "Se 2.24 -0.98 -2.76", "Se -2.24 -0.98 -2.76"]}}, "lone_adatom": {"binding_against_the_free_atom_eV": {"r²SCAN+rVV10": 3.03, "PBEsol": 3.97, "rev-vdW-DF2": 3.5}, "in_r²SCAN+rVV10": {"each_atom's_nearest_in_the_slab_ang": ["Se 2.33, Se 2.48, Se 2.48, Pt 2.62"], "heights_over_the_clean_slab's_highest_atom_but_H_ang": [1.05], "largest_move_of_a_slab_atom_but_H_ang": 0.53, "bader_charge_e": 0.35, "atoms'_Hirshfeld_moments_muB": [1.5], "moment_of_the_cell_muB": 2.0, "highest_filled_and_lowest_empty_level_on_the_mesh_from_the_vacuum_eV": [-5.03, -4.59]}}, "free_atom's_unpaired_electrons": {"r²SCAN+rVV10": 4.0, "PBEsol": 4.0, "rev-vdW-DF2": 4.0, "HSE06+D3(BJ)": 4.0}, "bulk_metal_cohesive_energy_eV": {"r²SCAN+rVV10": 6.67, "PBEsol": 7.77, "rev-vdW-DF2": 7.16}, "clean_slab_in_r²SCAN+rVV10": {"band_edges_from_the_vacuum_on_a_3x3_mesh_through_Gamma_eV": [-5.95, -4.36]}, "other_runs": "Those of the lone adatom, the clean slab and the other references are in this pair's record of two atoms, and each smaller cluster's in its own.", "notes_on_the_results": {"doubts": ["With 2 and 3 Ru a reacted structure lies lower in r²SCAN+rVV10, so the intact ones that the energies use are only metastable."]}, "run_times": ["relaxations with a learned potential, and not DFT, 4 runs (51 atoms): 1 to 14 s each on one shared H100.", "search for a cluster's structures on the learned potential PET-MAD-S v1.6.0 (51 atoms): 153 s on 8 vCPUs (AMD EPYC).", "search for a cluster's structures on the learned potential PET-OMat-S v1.0.0 (51 atoms): 192 s on 8 vCPUs (AMD EPYC).", "r²SCAN+rVV10 points of a first look at a cluster, in the DFT code, 12 runs (51 atoms): 216 to 393 s each on 8 vCPUs (AMD EPYC).", "r²SCAN+rVV10 points of a first look at a cluster (first steps chosen on PET-MAD-S v1.6.0, corrected to them), in the DFT code, 5 runs (51 atoms): 265 to 460 s each on 8 vCPUs (AMD EPYC).", "r²SCAN+rVV10 points of a first look at a cluster (first steps chosen on PET-OMat-S v1.0.0, corrected to them), in the DFT code, 5 runs (51 atoms): 245 to 285 s each on 8 vCPUs (AMD EPYC).", "r²SCAN+rVV10 points that relax a cluster (first steps chosen on PET-MAD-S v1.6.0, corrected to them), in the DFT code, 3 runs (51 atoms): 151 to 650 s each on 8 vCPUs (AMD EPYC).", "r²SCAN+rVV10 points that relax a cluster (first steps chosen on PET-OMat-S v1.0.0, corrected to them), in the DFT code, 4 runs (51 atoms): 93 to 483 s each on 8 vCPUs (AMD EPYC).", "r²SCAN+rVV10 points that relax a cluster, in the DFT code, 2 runs (51 atoms): 160 to 165 s each on 8 vCPUs (AMD EPYC).", "r²SCAN+rVV10 points that relax a cluster, with the search for lower states (first steps chosen on PET-OMat-S v1.0.0, corrected to them), in the DFT code, 3 runs (51 atoms): 522 to 847 s each on 16 vCPUs (AMD EPYC).", "r²SCAN+rVV10 points that relax a cluster, with the search for lower states, in the DFT code (51 atoms): 856 s on 16 vCPUs (AMD EPYC).", "PBEsol points that relax a cluster, with the search for lower states (first steps chosen on PET-OMat-S v1.0.0, corrected to them), in the DFT code, 2 runs (51 atoms): 309 to 680 s each on 16 vCPUs (AMD EPYC 9755, Intel Xeon 6975P-C).", "rev-vdW-DF2 points that relax a cluster, with the search for lower states (first steps chosen on PET-OMat-S v1.0.0, corrected to them), in the DFT code, 2 runs (51 atoms): 322 to 2,119 s each on 16 vCPUs (AMD EPYC, Intel Xeon).", "rev-vdW-DF2 points that relax a cluster, with the search for lower states, in the DFT code (51 atoms): 551 s on 16 vCPUs (AMD EPYC).", "r²SCAN+rVV10 single points of a cluster lifted off its slab, with the search for lower states, in the DFT code, 2 runs (3 atoms): 278 to 291 s each on 8 vCPUs (AMD EPYC).", "r²SCAN+rVV10 points that relax a cluster, with the search for lower states, in the DFT code (51 atoms): 42 s on one H100."]}